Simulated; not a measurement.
{"material": "P4/mmm TiAl(110) on P-4m2 AlGaAs₂(001) [zincblende (100)]", "family": "metals on semiconductors and insulators", "design": {"substrate": "AlGaAs2", "film": "TiAl", "fit": 1}, "method": "One abrupt interface between two stoichiometric slabs in vacuum, at 0 K, with the film strained to the substrate. Indices are on the axes of each space group's standard setting. Each crystal was relaxed beforehand in r²SCAN+rVV10 in VASP. The learned potential PET-MAD ranked its faces and endings, and with D3 chose the arrangement, and but for magnetic metals and some other magnets set the film's thinning and inner displacements and each slab's far face, which DFT holds as they are. r²SCAN+rVV10 in our DFT code (PAW, 480 eV, dipole correction) relaxed up to 6 Å on each side of the interface, and the same atoms of each slab alone, for up to three pairs of endings. The values are those of the pair with the highest work of separation less the cost of its two cuts, which is the potential's less what the bare slabs gain in DFT. Band edges are those of the unstrained bulk crystals in HSE06, plus any spin–orbit shift from r²SCAN in VASP, lined up by the atoms' potentials in each slab's middle, and followed to the interface along any field there.", "check_against_measurements": {"summary": "The barriers were compared with published measurements on 249 pairs, whatever face was measured and with a pair's two barriers related by its measured gap, and were 0.45 eV off for electrons and 0.53 for holes (root mean square), with the largest misses on wide gaps. Their differences between two substrates under one metal beat predicting none, though for electrons only narrowly without the gaps of over 5 eV, but those between two metals on one substrate didn't: they were 0.44 eV off against 0.38, though 70% of those measured at 0.2 eV or more had the right sign. The works were compared with those of 62 pairs, mostly from liquid drops on ceramics or glass and then raised by 28% (the median by which the solid metals' calculated surface energies exceed their liquids' measured surface tensions), and were 0.76 J/m² too high on average, most of all on nitrides, SiC and diamond, and their differences were worse than predicting none (1.04 against 0.54 J/m²). The dipole is unchecked. Where two metals' barriers were calculated to differ by 0.65 eV or more, the measured difference was typically a third of that, so a ranking of metals is the calculation's, and may not hold in real contacts. The 25 electron barriers that were calculated at 0.6 eV or less, with 1.5 eV or more for holes, were 0.5 eV too low on average. About a fifth of the library was added after this comparison: most of its magnets, ordered alloys and semimetals, every crystal of over 24 atoms, and those with Pr, Nd or a noble gas. Eleven electron barriers with those metals, seven of them Cr's, were then 0.77 eV off, or 0.43 without Cr on BN, which was 2.2 eV too low. Three more were stopped unfinished.", "properties": {"electron barrier": {"bar": "missed, with an error in a change of substrate of 0.63 eV, against a bar of 0.40 and 1.31 for predicting no change", "least_change_taken_as_resolved": "0.65 eV"}, "hole barrier": {"bar": "missed, with an error in a change of substrate of 0.80 eV, against a bar of 0.40 and 1.71 for predicting no change", "least_change_taken_as_resolved": "0.8 eV"}}, "failed": {"a barrier's change between two metals on one substrate": "an error of 0.44 eV, against a bar of 0.40 and 0.38 for predicting no change", "work of separation": "an error in a change of 1.04 J/m², against a bar of 0.45 and 0.54 for predicting no change"}}, "warnings": ["Under this face, AlGaAs₂'s ordered cell has planes with unlike shares of Ga and Al, where a random alloy's are alike. So its bare levels and the values belong to this ordering and ending, and needn't be the alloy's.", "AlGaAs₂ is a small ordered cell, which stands for a crystal whose mixed atoms are usually disordered. Its gap and band edges may differ from a random one's by a few tenths of an eV.", "Nothing tests how far the two crystals would react in time, or whether this interface could be grown. Other faces, endings or oxygen contents can give very different values."], "caution": "Some of these results are doubtful; see the notes after them.", "substrate": {"formula": "AlGaAs2", "space_group": "P-4m2", "lattice_lengths_A": [3.996, 3.996, 5.672], "face": "(001)", "cells_in_the_ending": 2, "outer_planes_before_relaxing": "Ga, As₂ at 1.4 Å, Al₂ at 2.8 Å", "on_the_relaxed_bare_face": "each element's outermost atom lies at a depth of 0.0 Å for Ga, 0.1 Å for As and 1.6 Å for Al", "hse06_gap_eV": 1.75, "r2scan_rvv10_gap_without_spin_orbit_coupling_eV": 1.46, "spin_orbit_coupling_included": true, "bare_ionisation_energy_eV": 5.21, "bare_electron_affinity_eV": 3.46}, "film": {"formula": "TiAl", "space_group": "P4/mmm", "lattice_lengths_A": [2.806, 2.806, 4.061], "face": "(110)", "cells_in_the_ending": 1, "outer_planes_before_relaxing": "TiAl, TiAl at 2.0 Å", "on_the_relaxed_bare_face": "each element's outermost atom lies at a depth of 0.0 Å for Al and 0.0 Å for Ti", "note": "The lattice lengths are the unstrained crystal's, and the bare levels the strained film's.", "bare_work_function_eV": 4.23}, "fit": "2 cells of TiAl(110) on 2 of AlGaAs₂(001), with [1-11] along [110], in 31.9 Å² and 56 atoms; the film is strained by +0.7% and −1.6% in the plane and +0.6% along its normal", "values": {"electron_barrier_eV": 1.31, "hole_barrier_eV": 0.44, "work_of_separation_J_per_m2": 2.1, "shortest_distance_across_A": 2.65, "interface_dipole_eV": -0.54}, "standard_errors": {}, "definitions": {"electron_barrier_eV": "The substrate's conduction edge less the Fermi level.", "hole_barrier_eV": "The Fermi level less the substrate's valence edge.", "work_of_separation_J_per_m2": "The energy to part the interface into two relaxed slabs, with the film still strained.", "shortest_distance_across_A": "The shortest distance between an atom of the substrate and one of the film.", "interface_dipole_eV": "How far joining raises the film's levels against the substrate's, from where a common vacuum level puts them."}, "search": ["the learned potential PET-MAD, with D3's dispersion, relaxed 32 placings, and has a work of separation of 2.17 J/m² for this one", "AlGaAs₂(001) is made neutral by a partly filled outer plane, and ends, before relaxing and in 2 cells of its face, in Ga, As₂ at 1.4 Å, Al₂ at 2.8 Å", "TiAl ends, before relaxing and in one cell of its face, in TiAl, TiAl at 2.0 Å", "AlGaAs₂'s indices are on its ordered cell's axes, and its (001) is the (100) face of its parent zincblende", "TiAl's (110) is (100) on the fcc-like axes that are often used for it"], "other_endings": [], "bonding": "shortest distance across 2.65 Å (Ti–As, the film's atom first); contacts within 1.17 times their covalent radii and 0.7 Å of both atoms' shortest: Ti–As 6.3 per nm² at 2.65 Å, Ti–Ga 6.3 per nm² at 2.65 Å, Al–Ga 6.3 per nm² at 2.75–2.76 Å", "structure": {"cell_A": [[3.996, 3.996, 0.0], [-3.996, 3.996, 0.0], [0.0, 0.0, 46.08]], "symbols": "Ga As As Al Al As As Ga Ga As As Al Al As As Ga Ga As As Al Al As As Ga Ga As As Al Al As As Ga Ti Al Ti Al Ti Al Ti Al Ti Al Ti Al Ti Al Ti Al Ti Al Ti Al Ti Al Ti Al", "substrate_atoms": 32, "positions_from_the_learned_potential_A": [[4.0, 4.0, 6.74], [0.0, 5.71, 6.79], [-0.0, 2.28, 6.79], [-2.0, 5.99, 8.28], [2.0, 5.99, 8.29], [2.0, 3.99, 9.72], [-2.0, 3.99, 9.72], [0.0, 0.0, 11.13], [0.0, 4.0, 11.13], [0.0, 5.99, 12.56], [0.0, 2.0, 12.56], [2.0, 2.0, 13.97], [-2.0, 2.0, 13.97], [2.0, 4.0, 15.39], [-2.0, 4.0, 15.39], [0.0, 0.0, 16.81], [0.0, 4.0, 16.81], [0.0, 5.99, 18.23], [0.0, 2.0, 18.23], [2.0, 2.0, 19.64], [-2.0, 2.0, 19.64], [2.0, 4.0, 21.06], [-2.0, 4.0, 21.06], [-0.0, 0.0, 22.49], [-0.0, 4.0, 22.46], [-0.0, 5.98, 23.89], [-0.0, 2.02, 23.9], [2.0, 2.0, 25.31], [-2.0, 2.0, 25.31], [2.24, 4.0, 26.74], [-2.25, 4.0, 26.73], [-0.0, 3.99, 27.62], [-2.0, 5.99, 39.34], [-0.0, 3.99, 39.34], [2.0, 3.99, 37.36], [0.0, 5.99, 37.39], [-2.0, 5.99, 35.38], [-3.99, 4.0, 35.38], [2.01, 4.0, 33.42], [0.0, 5.99, 33.4], [-2.0, 5.99, 31.44], [0.0, 7.99, 31.38], [1.97, 3.99, 29.36], [-0.0, 5.97, 29.51], [2.0, 5.99, 39.34], [-0.0, 7.99, 39.34], [-2.0, 3.99, 37.36], [0.0, 2.0, 37.39], [-2.0, 2.0, 35.38], [0.0, 4.0, 35.38], [-2.01, 4.0, 33.42], [0.0, 2.0, 33.4], [2.0, 5.99, 31.44], [-0.0, 3.99, 31.43], [-1.97, 4.0, 29.36], [-0.0, 2.02, 29.51]], "relaxed_positions_A": [[4.0, 4.0, 6.74], [0.0, 5.71, 6.79], [-0.0, 2.28, 6.79], [-2.0, 5.99, 8.28], [2.0, 5.99, 8.29], [2.0, 3.99, 9.72], [-2.0, 3.99, 9.72], [0.0, 0.0, 11.13], [0.0, 4.0, 11.13], [0.0, 5.99, 12.56], [0.0, 2.0, 12.56], [2.0, 2.0, 13.97], [-2.0, 2.0, 13.97], [2.0, 4.0, 15.39], [-2.0, 4.0, 15.39], [0.0, 0.0, 16.81], [0.0, 4.0, 16.81], [0.0, 5.99, 18.23], [0.0, 2.0, 18.23], [2.0, 2.0, 19.64], [-2.0, 2.0, 19.64], [2.0, 4.0, 21.06], [-2.0, 4.0, 21.06], [0.0, -0.0, 22.49], [0.0, 4.0, 22.46], [0.0, 5.98, 23.89], [0.0, 2.02, 23.89], [2.0, 2.0, 25.32], [-2.0, 2.0, 25.32], [2.26, 4.0, 26.74], [-2.26, 4.0, 26.75], [-0.0, 3.99, 27.59], [-2.0, 5.99, 39.36], [-0.0, 3.99, 39.35], [2.0, 3.99, 37.37], [-0.0, 5.99, 37.41], [-2.0, 5.99, 35.39], [-4.0, 3.99, 35.4], [2.01, 3.99, 33.43], [0.0, 5.99, 33.4], [-2.0, 5.99, 31.44], [0.0, 7.99, 31.36], [1.96, 3.99, 29.37], [0.0, 5.98, 29.49], [1.99, 5.99, 39.36], [-0.0, 7.99, 39.35], [-2.0, 3.99, 37.37], [-0.0, 2.0, 37.41], [-2.0, 2.0, 35.39], [-0.0, 3.99, 35.4], [-2.01, 3.99, 33.43], [0.0, 2.0, 33.4], [2.0, 5.99, 31.44], [0.0, 3.99, 31.43], [-1.96, 3.99, 29.37], [0.0, 2.0, 29.49]], "largest_force_eV_per_A": 0.029}, "notes_on_the_results": {"known_limit": "Against measurements of liquid metals on crystals with a gap, this method's works of separation did worse than predicting no change. They are those of ideal, clean faces, and can be many times the measured ones, above all on diamond, SiC and nitrides. ", "warnings": ["AlGaAs₂'s bare levels, and so the dipole, are those of its partly filled plane, and may be far from a real surface's. So may the line-up, where the crystals hardly bond.", "Alone, the slab of AlGaAs₂ has rearranged, moving an atom of Ga by 1.2 Å. Its bare levels are that slab's, and the work is measured against it."]}, "run_times": ["structure search with the learned potential PET-MAD and D3 (56 atoms): 127 s on 16 vCPUs (AMD EPYC).", "r²SCAN+rVV10 potentials and edges of a bulk crystal in our DFT code (4 atoms): 7 s on 16 vCPUs (Intel Xeon).", "HSE06 band edges of a bulk crystal in our DFT code (4 atoms): 9 s on 16 vCPUs (AMD EPYC).", "r²SCAN+rVV10 relaxation of a slab in our DFT code, 3 runs (24 to 56 atoms): 29 to 398 s each on 16 vCPUs (AMD EPYC, Intel Xeon).", "r²SCAN+rVV10 single point of a slab in our DFT code, 3 runs (24 to 56 atoms): 11 to 97 s each on 16 vCPUs (AMD EPYC, Intel Xeon)."]}